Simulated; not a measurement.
{"property": "wetting of a surface by a metal: the energies of its first pseudomorphic layers", "metal": "Ta", "substrate": "Re(0001)", "series": ["Whole layers on Re(0001), by the metal", "Whole layers of Ta, by the substrate"], "slab": "The slab was cut from the bulk crystal, and its lowest 2 atoms are held. Its cell has 8 atoms.", "method": "Plane-wave PAW DFT, with a dipole correction, a 17×17 k-mesh and 0.15 eV of Gaussian smearing, from which the energies are extrapolated to none. r²SCAN+rVV10 (cutoff 450 eV) chose the structures. PBEsol (420 eV), rev-vdW-DF2 (420 eV) and RPBE (420 eV) relaxed those again wherever they give a value, with no wider search. Each of these has its own lattice constant, with r²SCAN+rVV10's c/a. In the DFT code each final energy had a search for lower electronic states with collinear spins, which doesn't try every magnetic order. There is no spin–orbit, zero-point or thermal term, and no vibrations were calculated. The free atom is in each method's lowest state, which needn't be the real atom's.", "search": "Each layer has one atom in the face's smallest cell. It was relaxed from each deep hollow of the best stack so far. Each method then relaxed the best again from a shifted start with no symmetry, while the other places may be saddles. The buried layer began as the first, with its atom and the substrate's top one swapped. The face's smallest cell allows nothing with a longer period, such as a slightly denser or looser layer, a dislocation, a ripple, or an alloy or antiferromagnetic order within a layer, any of which could lie lower. The clean face is unreconstructed too, which favours wetting where the real one reconstructs.", "definitions": "A layer's energy is the best stack's with it less the best without it, for each atom, over the unstrained bulk metal. If the first is negative, a whole layer is lower than large islands on this bare surface, so the metal wets it in equilibrium. If it's positive, this pseudomorphic layer alone doesn't wet.", "known_errors": "This method missed our own mark against measurements. In r²SCAN+rVV10 the first layer's sign gave the observed growth in 29 of 35 pairs, and wrongly said 'wets' in 1 and 'does not wet' in 5, while guessing that metals alone are wetted gets 29. Most of the latter misses are cobalt's. Real growth needn't be in equilibrium, and no nitride or carbide was among those pairs. On twelve of their own faces, metals' layers, which should be zero, were within 0.04 eV of it (about 1% of their cohesive energies). The smallest cell can hold a layer that isn't stable. Growing a stack layer by layer can miss a lower one. ", "layers'_energies_over_the_bulk_metal_eV": {"layer 1": {"r²SCAN+rVV10": 0.18, "PBEsol": 0.15, "rev-vdW-DF2": 0.15, "RPBE": 0.2}, "layer 2": {"r²SCAN+rVV10": 0.25, "PBEsol": 0.23, "rev-vdW-DF2": 0.21, "RPBE": 0.24}, "layer 3": {"r²SCAN+rVV10": 0.3, "PBEsol": 0.28, "rev-vdW-DF2": 0.27, "RPBE": 0.29}}, "agreement_on_the_sign": {"layer 1": "all 4 methods agree", "layer 2": "all 4 methods agree", "layer 3": "all 4 methods agree"}, "first_layer's_change_of_the_surface_energy_J_per_m2": {"r²SCAN+rVV10": 0.43, "PBEsol": 0.37, "rev-vdW-DF2": 0.35, "RPBE": 0.48}, "first_layer's_binding_against_free_atoms_eV": {"r²SCAN+rVV10": 8.13, "PBEsol": 8.78, "rev-vdW-DF2": 8.11, "RPBE": 7.27}, "first_layer_buried_under_the_substrate's_top_layer_over_lying_on_it_eV": {"r²SCAN+rVV10": 0.19, "PBEsol": 0.25, "rev-vdW-DF2": 0.22, "RPBE": 0.17}, "free_atom's_unpaired_electrons": {"r²SCAN+rVV10": 3.0, "PBEsol": 3.0, "rev-vdW-DF2": 3.0, "RPBE": 3.0}, "bulk_metal_cohesive_energy_eV": {"r²SCAN+rVV10": 8.31, "PBEsol": 8.93, "rev-vdW-DF2": 8.26, "RPBE": 7.48}, "in_r²SCAN+rVV10": {"surface_cell_ang": [[2.752, 0.0], [1.376, 2.383]], "bulk_metal": "bcc, with a = 3.294 Å", "principal_strains_of_the_layers_percent": {"against its own bcc (110)": [2.3, -16.5], "against fcc (111) at the same volume per atom": [-6.2, -6.2]}, "clean_slab": {"work_function_eV": 5.07}, "with 1 layer": {"neighbours_beneath_from_the_first_layer_up": ["2 Re at 2.73 Å"], "top_layer's_other_places_over_this_one_eV": {"3 Re at 2.90 Å": 0.07}, "bader_charges_from_the_first_layer_up_e": [0.26], "Hirshfeld_moments_from_the_first_layer_up_muB": [0.0], "top_layer's_d_band_centre_within_-10_to_8_eV_of_the_Fermi_level_eV": 0.92, "work_function_eV": 5.25, "atoms_ang": ["Re 0.000 0.000 2.000", "Re 2.752 1.589 4.226", "Re 0.000 -0.001 6.489", "Re 2.751 1.587 8.673", "Re 0.003 -0.001 10.948", "Re 2.756 1.588 13.127", "Re -0.011 -0.011 15.405", "Re 2.732 1.573 17.564", "Ta 4.807 2.771 19.925"]}, "with 2 layers": {"neighbours_beneath_from_the_first_layer_up": ["1 Re at 2.78 Å and 1 Re at 2.79 Å", "2 Ta at 2.86 Å"], "bader_charges_from_the_first_layer_up_e": [0.32, -0.04], "Hirshfeld_moments_from_the_first_layer_up_muB": [0.0, 0.0], "top_layer's_d_band_centre_within_-10_to_8_eV_of_the_Fermi_level_eV": 1.08, "work_function_eV": 5.4, "atoms_ang": ["Re 0.000 0.000 2.000", "Re 2.752 1.589 4.226", "Re -0.001 0.000 6.490", "Re 2.750 1.587 8.671", "Re -0.003 -0.004 10.950", "Re 2.750 1.585 13.126", "Re -0.001 0.000 15.413", "Re 2.752 1.599 17.561", "Ta 4.134 1.494 19.979", "Ta 4.823 2.685 22.485"]}, "with 3 layers": {"neighbours_beneath_from_the_first_layer_up": ["1 Re at 2.78 Å and 1 Re at 2.79 Å", "1 Ta at 2.90 Å and 1 Ta at 2.91 Å", "1 Ta at 2.86 Å and 1 Ta at 2.87 Å"], "bader_charges_from_the_first_layer_up_e": [0.27, 0.04, -0.04], "Hirshfeld_moments_from_the_first_layer_up_muB": [0.0, 0.0, 0.0], "top_layer's_d_band_centre_within_-10_to_8_eV_of_the_Fermi_level_eV": 1.08, "work_function_eV": 5.42, "atoms_ang": ["Re 0.000 0.000 2.000", "Re 2.752 1.589 4.226", "Re -0.001 0.004 6.490", "Re 2.749 1.592 8.671", "Re -0.004 0.003 10.949", "Re 2.748 1.594 13.126", "Re -0.004 0.011 15.411", "Re 2.752 1.612 17.562", "Ta 4.141 1.514 19.982", "Ta 4.833 2.717 22.544", "Ta 6.213 2.717 25.058"]}, "with the buried layer": {"top_atoms_ang": ["Re 2.748 1.587 13.171", "Re 0.008 -0.042 15.349", "Ta 2.754 2.334 17.763", "Re 3.650 3.669 20.101"]}}, "run_times": ["r²SCAN+rVV10 relaxation of a bulk metal in the DFT code, 2 runs (1 to 2 atoms): 12 to 15 s each on 8 vCPUs (AMD EPYC).", "r²SCAN+rVV10 relaxation of a clean slab (8 atoms): 96 s on 16 vCPUs (AMD EPYC).", "r²SCAN+rVV10 relaxation of whole layers, with the search for lower states, in the DFT code, 10 runs (9 to 11 atoms): 243 to 761 s each on 8 vCPUs (AMD EPYC).", "r²SCAN+rVV10 relaxation of whole layers from a shifted start, with no symmetry, in the DFT code, 4 runs (9 to 11 atoms): 98 to 182 s each on 8 vCPUs (AMD EPYC, Intel Xeon).", "PBEsol relaxation of a bulk metal in the DFT code, 2 runs (1 to 2 atoms): 8 to 9 s each on 8 vCPUs (AMD EPYC).", "PBEsol relaxation of a clean slab (8 atoms): 9 s on 16 vCPUs (AMD EPYC).", "PBEsol relaxation of whole layers, with the search for lower states, in the DFT code, 4 runs (9 to 11 atoms): 118 to 275 s each on 8 vCPUs (AMD EPYC).", "PBEsol relaxation of whole layers from a shifted start, with no symmetry, in the DFT code, 4 runs (9 to 11 atoms): 74 to 140 s each on 8 vCPUs (AMD EPYC).", "rev-vdW-DF2 relaxation of a bulk metal in the DFT code, 2 runs (1 to 2 atoms): 11 s each on 8 vCPUs (AMD EPYC).", "rev-vdW-DF2 relaxation of a clean slab (8 atoms): 9 s on 16 vCPUs (AMD EPYC).", "rev-vdW-DF2 relaxation of whole layers, with the search for lower states, in the DFT code, 4 runs (9 to 11 atoms): 178 to 233 s each on 8 vCPUs (AMD EPYC, Intel Xeon).", "rev-vdW-DF2 relaxation of whole layers from a shifted start, with no symmetry, in the DFT code, 4 runs (9 to 11 atoms): 75 to 124 s each on 8 vCPUs (AMD EPYC).", "RPBE relaxation of a bulk metal in the DFT code, 2 runs (1 to 2 atoms): 8 to 9 s each on 8 vCPUs (AMD EPYC).", "RPBE relaxation of a clean slab (8 atoms): 6 s on 16 vCPUs (AMD EPYC).", "RPBE relaxation of whole layers, with the search for lower states, in the DFT code, 4 runs (9 to 11 atoms): 162 to 215 s each on 8 vCPUs (AMD EPYC).", "RPBE relaxation of whole layers from a shifted start, with no symmetry, in the DFT code, 4 runs (9 to 11 atoms): 80 to 88 s each on 8 vCPUs (AMD EPYC).", "r²SCAN+rVV10 single point of a clean slab, with the search for lower states, in the DFT code (8 atoms): 92 s on 16 vCPUs (AMD EPYC).", "r²SCAN+rVV10 states of a free atom in the DFT code (1 atoms): 49 s on 8 vCPUs (AMD EPYC).", "PBEsol single point of a clean slab, with the search for lower states, in the DFT code (8 atoms): 35 s on 16 vCPUs (AMD EPYC).", "PBEsol states of a free atom in the DFT code (1 atoms): 16 s on 8 vCPUs (AMD EPYC).", "rev-vdW-DF2 single point of a clean slab, with the search for lower states, in the DFT code (8 atoms): 41 s on 16 vCPUs (AMD EPYC).", "rev-vdW-DF2 states of a free atom in the DFT code (1 atoms): 31 s on 8 vCPUs (AMD EPYC).", "RPBE single point of a clean slab, with the search for lower states, in the DFT code (8 atoms): 48 s on 16 vCPUs (AMD EPYC).", "RPBE states of a free atom in the DFT code (1 atoms): 17 s on 8 vCPUs (AMD EPYC)."]}